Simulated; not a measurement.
{"series": "Thermal ALD on γ-TiAl(110) with AlI3 and then H2", "what_changes": "the metal's precursor", "about": "These values are gathered from the members' own records, and the series may have further members that aren't given here. A pair of members is compared in the methods that have both. The methods disagree on it if two put it in opposite orders, each by more than any stated margin, and it's otherwise too close to tell if one is within that margin. Signs are counted likewise. A percentage is null where the mean size is within the margin. Agreement between methods doesn't show that they're right.", "quantities": [{"quantity": "the lowest temperature at which the precursor by itself goes on depositing its metal, or a carbide, nitride, oxide or phosphide of it, in K", "methods_and_checks": ["Our own mean-field simulations of thermal ALD on one face of the film, every 25 °C from 50 to 650 °C, with rate constants from plane-wave DFT: rev-vdW-DF2's structures and vibrations, and each functional's single points. Doses are 10 Pa of the precursor for 2 s and 100 Pa of each co-reactant for 10 s. optB88-vdW is close kin to rev-vdW-DF2, and RPBE has no dispersion, which can give a molecule a false barrier to landing. The model has only the film's own surface and buries free carbon only where a quantity says so, so it can miss the decomposition that ends a real window. It assumes that by-products never return, so that an uphill cycle can run, that a dose of Si or B limits itself, and that just one layer of a compound film can react in a cycle, and mixes freely. It also assumes that H and a co-reactant's own species don't crowd the precursor's, though in DFT's layers they do. Many windows rest on that, so a note gives rev-vdW-DF2's value with shared crowding where it differs. Each cycle has its own list of steps, whose choice can change a carbon-bearing precursor's growth hundreds of times, and decide whether there is any. A full layer can jam, since a step's products need their whole size in it, which can give a false lack of growth. Growth can be very sensitive to those sizes: making one residue 7% smaller cut one cycle's a hundredfold, and giving fragments that differ only in H their own sizes, in place of one, moved some onsets by over 200 K, in several functionals alike. Growth counts as the film's where it's near its composition, the precursor doesn't go on depositing with its residues, and no one foreign solid stays favoured, with over one atom a nm² of its foreign elements on the face, through all the doses (in unlimited growth, the precursor's) of the last cycle, or of most of the last ones where they swing. One usually is after some dose, so a real film may be impure. Growth doesn't count as self-limited where a longer dose of the precursor, or of a co-reactant with Al or Zn, was found to raise the deposit steeply, to several layers. All four functionals put every checked deposition from a halide, a carbonyl or RuO4 too far uphill, by about half of its enthalpy's mean size, so a lack of growth, or etching, may be false even where they agree. This model missed our pass mark against published processes (70% of each outcome right, and temperatures within 50 K, better than guessing their median and 75% in order). So did an earlier version, whose cases guided its changes. It ran at its own doses, on flat faces, and is fitted to no case, but wasn't built blind to any. Growth counted, self-limited or not, at any temperature that the paper tried, unless one foreign solid stayed favoured. The figures are rev-vdW-DF2's. Its new cases are too few for a pass. Of 6 processes that grew the metal, it grew it in 3, but all of those are just old cases with one more dose. In 6 that grew an oxide or a nitride, it grew no metal, but nothing else either. For 7 precursors, its temperatures of decomposition were a mean 219 K from the published ones (42% of the absolute temperature; +162 K with its sign), or 120 K (23%; +40 K) if their carbon can become graphite, against 85 K for guessing their median. Many of the published ones are only upper bounds, and one is disputed. On the old cases, which are no test of the changes, it grew the metal in 19 of the 24 that did (RPBE in 4, and rev-vdW-DF2 in 2 if every adsorbate crowds every other), and wrongly in 3 of the 11 that didn't. It was off by 78 K (16%; +58 K) in 18 lowest reported temperatures of growth, against 47 K for guessing, and by 267 K (50%; +255 K) in 8 of decomposition, or 126 K (24%; +37 K) with graphite, against 86 K. Temperatures outside 50 to 650 °C count as those ends, and without graphite 9 of the 15 precursors didn't decompose below 650 °C. Most of the processes that grew the metal burn the ligands of Ru, Rh or Ir, and none confirms the model's growth from a chloride, or of a silicide or an aluminide. The model also missed our pass mark on published processes for Co, Cu, Ni, Pt, W and four nitrides, with no silicide or aluminide among them. They were listed beforehand, but the model was then changed after runs on closely related cycles, and a few weren't calculated. In rev-vdW-DF2 it grew the metal in 13 of 15 that did (7 if every adsorbate crowds every other, and 4 in RPBE), though two of those were only a Cu precursor's own decomposition. The count stayed at 13 until more of nitrogen's steps were added, which made it 14, but that came after these results had been seen, so the gain is no test. It grew the metal in just 2 of 12 more that had been set aside as poorer tests. It grew a conducting nitride in 2 of 10 that did, and only from 450 °C. Of 28 that gave an oxide, another nitride or nothing, it wrongly grew the conductor in 11 (4 with that crowding), and nothing in 14. With O₂ or O₃ as the only co-reactant, all 12 processes of Co, Cu, Ni and W really gave oxides, but it gave the metal in 7. It was off by a mean 122 K (23% of the absolute temperature; +89 K with its sign) in 11 lowest reported temperatures of growth, most of all on the nitrides, against 79 K for guessing their median. In 11 temperatures of decomposition, many only bounds and none on Cu or Ni, it was off by 264 K (51%; +264 K), or 135 K (26%; +84 K) with graphite, against 66 K. Those figures count as 650 °C the 2 that didn't grow below that, and the 7 that didn't decompose (1 with graphite)."], "members": [{"member": "Ti(C6H6)2", "note": "No temperature can be given in rev-vdW-DF2, r²SCAN+rVV10, optB88-vdW and RPBE. The precursor's carbon has no sink in the model's main runs, so any that stays shuts the face, and limits the growth by assumption. A lack of deposition by the precursor alone, or a window's upper end, is therefore no sign that it's stable. In the other limit, if its carbon can also become graphite with no barrier, which may be too easy, the precursor alone first goes on depositing at 325 °C in rev-vdW-DF2. Only bare C atoms and chains become graphite, so any other fragments can jam the face, and delay that by over 100 K. Near or below the simulated amounts of C*, DFT's layers rebuild the face or react, so their saturation is unsure, and a real face may go on reacting."}, {"member": "Ti(CH3)Cl3", "note": "No temperature can be given in rev-vdW-DF2 and optB88-vdW. With shared crowding, 523 K. Any metal from the precursor by itself grows at this compound face's rates, though it would soon cover the face, so such growth may be false. The precursor's carbon has no sink in the model's main runs, so any that stays shuts the face, and limits the growth by assumption. A lack of deposition by the precursor alone, or a window's upper end, is therefore no sign that it's stable. In the other limit, if its carbon can also become graphite with no barrier, which may be too easy, the precursor alone first goes on depositing at 175 °C in rev-vdW-DF2. Only bare C atoms and chains become graphite, so any other fragments can jam the face, and delay that by over 100 K. TiCl3 leaves as fast as its vapour pressure in the model allows at 200 °C in r²SCAN+rVV10. That rate is an upper bound, and the pressure can be several powers of ten off, so any etching, onset or end of growth there is unsure. Near or below the simulated amounts of C*, DFT's layers rebuild the face or react, so their saturation is unsure, and a real face may go on reacting."}, {"member": "Ti(CH3CH(CH3)O)4", "note": "No temperature can be given in rev-vdW-DF2, r²SCAN+rVV10, optB88-vdW and RPBE. The precursor's carbon has no sink in the model's main runs, so any that stays shuts the face, and limits the growth by assumption. A lack of deposition by the precursor alone, or a window's upper end, is therefore no sign that it's stable. In the other limit, if its carbon can also become graphite with no barrier, which may be too easy, the precursor alone still stops up to 650 °C in rev-vdW-DF2. Other residues, or fragments that don't reach bare C, can still shut the face, so that is no sign of stability either. Near or below the simulated amounts of C* and O*, DFT's layers rebuild the face or react, so their saturation is unsure, and a real face may go on reacting."}, {"member": "Ti(N(CH3)2)2Cl2", "note": "No temperature can be given in r²SCAN+rVV10 and RPBE. With shared crowding, 648 K. Any metal from the precursor by itself grows at this compound face's rates, though it would soon cover the face, so such growth may be false. The precursor's carbon has no sink in the model's main runs, so any that stays shuts the face, and limits the growth by assumption. A lack of deposition by the precursor alone, or a window's upper end, is therefore no sign that it's stable. In the other limit, if its carbon can also become graphite with no barrier, which may be too easy, the precursor alone first goes on depositing at 400 °C in rev-vdW-DF2. Only bare C atoms and chains become graphite, so any other fragments can jam the face, and delay that by over 100 K. Near or below the simulated amounts of C*, DFT's layers rebuild the face or react, so their saturation is unsure, and a real face may go on reacting.", "rev-vdW-DF2": 873.0, "optB88-vdW": 773.0}, {"member": "Ti(N(CH3)2)3Cp", "note": "No temperature can be given in rev-vdW-DF2, r²SCAN+rVV10, optB88-vdW and RPBE. The precursor's carbon has no sink in the model's main runs, so any that stays shuts the face, and limits the growth by assumption. A lack of deposition by the precursor alone, or a window's upper end, is therefore no sign that it's stable. In the other limit, if its carbon can also become graphite with no barrier, which may be too easy, the precursor alone still stops up to 650 °C in rev-vdW-DF2. Other residues, or fragments that don't reach bare C, can still shut the face, so that is no sign of stability either. Near or below the simulated amounts of C*, DFT's layers rebuild the face or react, so their saturation is unsure, and a real face may go on reacting."}, {"member": "Ti(N(CH3)2)4", "note": "No temperature can be given in rev-vdW-DF2, r²SCAN+rVV10, optB88-vdW and RPBE. The precursor's carbon has no sink in the model's main runs, so any that stays shuts the face, and limits the growth by assumption. A lack of deposition by the precursor alone, or a window's upper end, is therefore no sign that it's stable. In the other limit, if its carbon can also become graphite with no barrier, which may be too easy, the precursor alone still stops up to 650 °C in rev-vdW-DF2. Other residues, or fragments that don't reach bare C, can still shut the face, so that is no sign of stability either. Near or below the simulated amounts of C*, DFT's layers rebuild the face or react, so their saturation is unsure, and a real face may go on reacting."}, {"member": "TiBr4", "note": "None up to 923 K in rev-vdW-DF2, r²SCAN+rVV10, optB88-vdW and RPBE. TiBr3 leaves as fast as its vapour pressure in the model allows at 200 °C in r²SCAN+rVV10; 200 to 225 °C in optB88-vdW. That rate is an upper bound, and the pressure can be several powers of ten off, so any etching, onset or end of growth there is unsure."}, {"member": "TiCl4", "note": "None up to 923 K in rev-vdW-DF2, r²SCAN+rVV10, optB88-vdW and RPBE. TiCl3 leaves as fast as its vapour pressure in the model allows at 175 to 200 °C in rev-vdW-DF2; 200 °C in r²SCAN+rVV10; 225 °C in optB88-vdW. That rate is an upper bound, and the pressure can be several powers of ten off, so any etching, onset or end of growth there is unsure. Near or below the simulated amounts of Cl*, DFT's layers rebuild the face or react, so their saturation is unsure, and a real face may go on reacting."}, {"member": "TiCpCl3", "note": "No temperature can be given in rev-vdW-DF2, r²SCAN+rVV10, optB88-vdW and RPBE. The precursor's carbon has no sink in the model's main runs, so any that stays shuts the face, and limits the growth by assumption. A lack of deposition by the precursor alone, or a window's upper end, is therefore no sign that it's stable. In the other limit, if its carbon can also become graphite with no barrier, which may be too easy, the precursor alone first goes on depositing at 425 °C in rev-vdW-DF2. Only bare C atoms and chains become graphite, so any other fragments can jam the face, and delay that by over 100 K. Near or below the simulated amounts of C*, DFT's layers rebuild the face or react, so their saturation is unsure, and a real face may go on reacting."}, {"member": "TiF4", "note": "None up to 923 K in rev-vdW-DF2, r²SCAN+rVV10, optB88-vdW and RPBE. AlF or AlF3 or TiF3 leaves as fast as its vapour pressure in the model allows at 275 to 300 and 375 °C in rev-vdW-DF2; 375 to 450 and 500 °C in r²SCAN+rVV10; 325 to 350 °C in optB88-vdW. That rate is an upper bound, and the pressure can be several powers of ten off, so any etching, onset or end of growth there is unsure."}, {"member": "TiI4", "note": "None up to 923 K in rev-vdW-DF2, r²SCAN+rVV10, optB88-vdW and RPBE. TiI3 (which is assumed to be as volatile as TiBr3) leaves as fast as its vapour pressure in the model allows at 200 to 225 °C in r²SCAN+rVV10; 200 to 225 °C in optB88-vdW. That rate is an upper bound, and the pressure can be several powers of ten off, so any etching, onset or end of growth there is unsure. Near or below the simulated amounts of I*, DFT's layers rebuild the face or react, so their saturation is unsure, and a real face may go on reacting."}]}, {"quantity": "the lowest temperature at which one dose of the precursor by itself leaves a C atom a nm² in broken ligands, in K", "methods_and_checks": ["Our own mean-field simulations of thermal ALD on one face of the film, every 25 °C from 50 to 650 °C, with rate constants from plane-wave DFT: rev-vdW-DF2's structures and vibrations, and each functional's single points. Doses are 10 Pa of the precursor for 2 s and 100 Pa of each co-reactant for 10 s. optB88-vdW is close kin to rev-vdW-DF2, and RPBE has no dispersion, which can give a molecule a false barrier to landing. The model has only the film's own surface and buries free carbon only where a quantity says so, so it can miss the decomposition that ends a real window. It assumes that by-products never return, so that an uphill cycle can run, that a dose of Si or B limits itself, and that just one layer of a compound film can react in a cycle, and mixes freely. It also assumes that H and a co-reactant's own species don't crowd the precursor's, though in DFT's layers they do. Many windows rest on that, so a note gives rev-vdW-DF2's value with shared crowding where it differs. Each cycle has its own list of steps, whose choice can change a carbon-bearing precursor's growth hundreds of times, and decide whether there is any. A full layer can jam, since a step's products need their whole size in it, which can give a false lack of growth. Growth can be very sensitive to those sizes: making one residue 7% smaller cut one cycle's a hundredfold, and giving fragments that differ only in H their own sizes, in place of one, moved some onsets by over 200 K, in several functionals alike. Growth counts as the film's where it's near its composition, the precursor doesn't go on depositing with its residues, and no one foreign solid stays favoured, with over one atom a nm² of its foreign elements on the face, through all the doses (in unlimited growth, the precursor's) of the last cycle, or of most of the last ones where they swing. One usually is after some dose, so a real film may be impure. Growth doesn't count as self-limited where a longer dose of the precursor, or of a co-reactant with Al or Zn, was found to raise the deposit steeply, to several layers. All four functionals put every checked deposition from a halide, a carbonyl or RuO4 too far uphill, by about half of its enthalpy's mean size, so a lack of growth, or etching, may be false even where they agree. This model missed our pass mark against published processes (70% of each outcome right, and temperatures within 50 K, better than guessing their median and 75% in order). So did an earlier version, whose cases guided its changes. It ran at its own doses, on flat faces, and is fitted to no case, but wasn't built blind to any. Growth counted, self-limited or not, at any temperature that the paper tried, unless one foreign solid stayed favoured. The figures are rev-vdW-DF2's. Its new cases are too few for a pass. Of 6 processes that grew the metal, it grew it in 3, but all of those are just old cases with one more dose. In 6 that grew an oxide or a nitride, it grew no metal, but nothing else either. For 7 precursors, its temperatures of decomposition were a mean 219 K from the published ones (42% of the absolute temperature; +162 K with its sign), or 120 K (23%; +40 K) if their carbon can become graphite, against 85 K for guessing their median. Many of the published ones are only upper bounds, and one is disputed. On the old cases, which are no test of the changes, it grew the metal in 19 of the 24 that did (RPBE in 4, and rev-vdW-DF2 in 2 if every adsorbate crowds every other), and wrongly in 3 of the 11 that didn't. It was off by 78 K (16%; +58 K) in 18 lowest reported temperatures of growth, against 47 K for guessing, and by 267 K (50%; +255 K) in 8 of decomposition, or 126 K (24%; +37 K) with graphite, against 86 K. Temperatures outside 50 to 650 °C count as those ends, and without graphite 9 of the 15 precursors didn't decompose below 650 °C. Most of the processes that grew the metal burn the ligands of Ru, Rh or Ir, and none confirms the model's growth from a chloride, or of a silicide or an aluminide. The model also missed our pass mark on published processes for Co, Cu, Ni, Pt, W and four nitrides, with no silicide or aluminide among them. They were listed beforehand, but the model was then changed after runs on closely related cycles, and a few weren't calculated. In rev-vdW-DF2 it grew the metal in 13 of 15 that did (7 if every adsorbate crowds every other, and 4 in RPBE), though two of those were only a Cu precursor's own decomposition. The count stayed at 13 until more of nitrogen's steps were added, which made it 14, but that came after these results had been seen, so the gain is no test. It grew the metal in just 2 of 12 more that had been set aside as poorer tests. It grew a conducting nitride in 2 of 10 that did, and only from 450 °C. Of 28 that gave an oxide, another nitride or nothing, it wrongly grew the conductor in 11 (4 with that crowding), and nothing in 14. With O₂ or O₃ as the only co-reactant, all 12 processes of Co, Cu, Ni and W really gave oxides, but it gave the metal in 7. It was off by a mean 122 K (23% of the absolute temperature; +89 K with its sign) in 11 lowest reported temperatures of growth, most of all on the nitrides, against 79 K for guessing their median. In 11 temperatures of decomposition, many only bounds and none on Cu or Ni, it was off by 264 K (51%; +264 K), or 135 K (26%; +84 K) with graphite, against 66 K. Those figures count as 650 °C the 2 that didn't grow below that, and the 7 that didn't decompose (1 with graphite)."], "members": [{"member": "Ti(C6H6)2", "note": "None up to 923 K in RPBE. Perhaps lower in rev-vdW-DF2, r²SCAN+rVV10 and optB88-vdW. The precursor's carbon has no sink in the model's main runs, so any that stays shuts the face, and limits the growth by assumption. A lack of deposition by the precursor alone, or a window's upper end, is therefore no sign that it's stable. In the other limit, if its carbon can also become graphite with no barrier, which may be too easy, the precursor alone first goes on depositing at 325 °C in rev-vdW-DF2. Only bare C atoms and chains become graphite, so any other fragments can jam the face, and delay that by over 100 K. Near or below the simulated amounts of C*, DFT's layers rebuild the face or react, so their saturation is unsure, and a real face may go on reacting.", "rev-vdW-DF2": 323.0, "r²SCAN+rVV10": 323.0, "optB88-vdW": 323.0}, {"member": "Ti(CH3)Cl3", "note": "Any metal from the precursor by itself grows at this compound face's rates, though it would soon cover the face, so such growth may be false. The precursor's carbon has no sink in the model's main runs, so any that stays shuts the face, and limits the growth by assumption. A lack of deposition by the precursor alone, or a window's upper end, is therefore no sign that it's stable. In the other limit, if its carbon can also become graphite with no barrier, which may be too easy, the precursor alone first goes on depositing at 175 °C in rev-vdW-DF2. Only bare C atoms and chains become graphite, so any other fragments can jam the face, and delay that by over 100 K. TiCl3 leaves as fast as its vapour pressure in the model allows at 200 °C in r²SCAN+rVV10. That rate is an upper bound, and the pressure can be several powers of ten off, so any etching, onset or end of growth there is unsure. Near or below the simulated amounts of C*, DFT's layers rebuild the face or react, so their saturation is unsure, and a real face may go on reacting."}, {"member": "Ti(CH3CH(CH3)O)4", "note": "None up to 923 K in RPBE. With shared crowding, 348 K. The precursor's carbon has no sink in the model's main runs, so any that stays shuts the face, and limits the growth by assumption. A lack of deposition by the precursor alone, or a window's upper end, is therefore no sign that it's stable. In the other limit, if its carbon can also become graphite with no barrier, which may be too easy, the precursor alone still stops up to 650 °C in rev-vdW-DF2. Other residues, or fragments that don't reach bare C, can still shut the face, so that is no sign of stability either. Near or below the simulated amounts of C* and O*, DFT's layers rebuild the face or react, so their saturation is unsure, and a real face may go on reacting.", "rev-vdW-DF2": 498.0, "r²SCAN+rVV10": 573.0, "optB88-vdW": 523.0}, {"member": "Ti(N(CH3)2)2Cl2", "note": "None up to 923 K in RPBE. Perhaps lower in rev-vdW-DF2, r²SCAN+rVV10 and optB88-vdW. Any metal from the precursor by itself grows at this compound face's rates, though it would soon cover the face, so such growth may be false. The precursor's carbon has no sink in the model's main runs, so any that stays shuts the face, and limits the growth by assumption. A lack of deposition by the precursor alone, or a window's upper end, is therefore no sign that it's stable. In the other limit, if its carbon can also become graphite with no barrier, which may be too easy, the precursor alone first goes on depositing at 400 °C in rev-vdW-DF2. Only bare C atoms and chains become graphite, so any other fragments can jam the face, and delay that by over 100 K. Near or below the simulated amounts of C*, DFT's layers rebuild the face or react, so their saturation is unsure, and a real face may go on reacting.", "rev-vdW-DF2": 323.0, "r²SCAN+rVV10": 323.0, "optB88-vdW": 323.0}, {"member": "Ti(N(CH3)2)3Cp", "note": "None up to 923 K in RPBE. Perhaps lower in rev-vdW-DF2 and r²SCAN+rVV10. With shared crowding, 348 K. The precursor's carbon has no sink in the model's main runs, so any that stays shuts the face, and limits the growth by assumption. A lack of deposition by the precursor alone, or a window's upper end, is therefore no sign that it's stable. In the other limit, if its carbon can also become graphite with no barrier, which may be too easy, the precursor alone still stops up to 650 °C in rev-vdW-DF2. Other residues, or fragments that don't reach bare C, can still shut the face, so that is no sign of stability either. Near or below the simulated amounts of C*, DFT's layers rebuild the face or react, so their saturation is unsure, and a real face may go on reacting.", "rev-vdW-DF2": 323.0, "r²SCAN+rVV10": 323.0, "optB88-vdW": 348.0}, {"member": "Ti(N(CH3)2)4", "note": "None up to 923 K in RPBE. The precursor's carbon has no sink in the model's main runs, so any that stays shuts the face, and limits the growth by assumption. A lack of deposition by the precursor alone, or a window's upper end, is therefore no sign that it's stable. In the other limit, if its carbon can also become graphite with no barrier, which may be too easy, the precursor alone still stops up to 650 °C in rev-vdW-DF2. Other residues, or fragments that don't reach bare C, can still shut the face, so that is no sign of stability either. Near or below the simulated amounts of C*, DFT's layers rebuild the face or react, so their saturation is unsure, and a real face may go on reacting."}, {"member": "TiCpCl3", "note": "None up to 923 K in RPBE. With shared crowding, 698 K. The precursor's carbon has no sink in the model's main runs, so any that stays shuts the face, and limits the growth by assumption. A lack of deposition by the precursor alone, or a window's upper end, is therefore no sign that it's stable. In the other limit, if its carbon can also become graphite with no barrier, which may be too easy, the precursor alone first goes on depositing at 425 °C in rev-vdW-DF2. Only bare C atoms and chains become graphite, so any other fragments can jam the face, and delay that by over 100 K. Near or below the simulated amounts of C*, DFT's layers rebuild the face or react, so their saturation is unsure, and a real face may go on reacting.", "rev-vdW-DF2": 548.0, "r²SCAN+rVV10": 573.0, "optB88-vdW": 573.0}]}, {"quantity": "the lowest temperature at which the precursor by itself goes on depositing if its carbon can also become graphite with no barrier, in K", "methods_and_checks": ["Our own mean-field simulations of thermal ALD on one face of the film, every 25 °C from 50 to 650 °C, with rate constants from plane-wave DFT: rev-vdW-DF2's structures and vibrations, and each functional's single points. Doses are 10 Pa of the precursor for 2 s and 100 Pa of each co-reactant for 10 s. optB88-vdW is close kin to rev-vdW-DF2, and RPBE has no dispersion, which can give a molecule a false barrier to landing. The model has only the film's own surface and buries free carbon only where a quantity says so, so it can miss the decomposition that ends a real window. It assumes that by-products never return, so that an uphill cycle can run, that a dose of Si or B limits itself, and that just one layer of a compound film can react in a cycle, and mixes freely. It also assumes that H and a co-reactant's own species don't crowd the precursor's, though in DFT's layers they do. Many windows rest on that, so a note gives rev-vdW-DF2's value with shared crowding where it differs. Each cycle has its own list of steps, whose choice can change a carbon-bearing precursor's growth hundreds of times, and decide whether there is any. A full layer can jam, since a step's products need their whole size in it, which can give a false lack of growth. Growth can be very sensitive to those sizes: making one residue 7% smaller cut one cycle's a hundredfold, and giving fragments that differ only in H their own sizes, in place of one, moved some onsets by over 200 K, in several functionals alike. Growth counts as the film's where it's near its composition, the precursor doesn't go on depositing with its residues, and no one foreign solid stays favoured, with over one atom a nm² of its foreign elements on the face, through all the doses (in unlimited growth, the precursor's) of the last cycle, or of most of the last ones where they swing. One usually is after some dose, so a real film may be impure. Growth doesn't count as self-limited where a longer dose of the precursor, or of a co-reactant with Al or Zn, was found to raise the deposit steeply, to several layers. All four functionals put every checked deposition from a halide, a carbonyl or RuO4 too far uphill, by about half of its enthalpy's mean size, so a lack of growth, or etching, may be false even where they agree. This model missed our pass mark against published processes (70% of each outcome right, and temperatures within 50 K, better than guessing their median and 75% in order). So did an earlier version, whose cases guided its changes. It ran at its own doses, on flat faces, and is fitted to no case, but wasn't built blind to any. Growth counted, self-limited or not, at any temperature that the paper tried, unless one foreign solid stayed favoured. The figures are rev-vdW-DF2's. Its new cases are too few for a pass. Of 6 processes that grew the metal, it grew it in 3, but all of those are just old cases with one more dose. In 6 that grew an oxide or a nitride, it grew no metal, but nothing else either. For 7 precursors, its temperatures of decomposition were a mean 219 K from the published ones (42% of the absolute temperature; +162 K with its sign), or 120 K (23%; +40 K) if their carbon can become graphite, against 85 K for guessing their median. Many of the published ones are only upper bounds, and one is disputed. On the old cases, which are no test of the changes, it grew the metal in 19 of the 24 that did (RPBE in 4, and rev-vdW-DF2 in 2 if every adsorbate crowds every other), and wrongly in 3 of the 11 that didn't. It was off by 78 K (16%; +58 K) in 18 lowest reported temperatures of growth, against 47 K for guessing, and by 267 K (50%; +255 K) in 8 of decomposition, or 126 K (24%; +37 K) with graphite, against 86 K. Temperatures outside 50 to 650 °C count as those ends, and without graphite 9 of the 15 precursors didn't decompose below 650 °C. Most of the processes that grew the metal burn the ligands of Ru, Rh or Ir, and none confirms the model's growth from a chloride, or of a silicide or an aluminide. The model also missed our pass mark on published processes for Co, Cu, Ni, Pt, W and four nitrides, with no silicide or aluminide among them. They were listed beforehand, but the model was then changed after runs on closely related cycles, and a few weren't calculated. In rev-vdW-DF2 it grew the metal in 13 of 15 that did (7 if every adsorbate crowds every other, and 4 in RPBE), though two of those were only a Cu precursor's own decomposition. The count stayed at 13 until more of nitrogen's steps were added, which made it 14, but that came after these results had been seen, so the gain is no test. It grew the metal in just 2 of 12 more that had been set aside as poorer tests. It grew a conducting nitride in 2 of 10 that did, and only from 450 °C. Of 28 that gave an oxide, another nitride or nothing, it wrongly grew the conductor in 11 (4 with that crowding), and nothing in 14. With O₂ or O₃ as the only co-reactant, all 12 processes of Co, Cu, Ni and W really gave oxides, but it gave the metal in 7. It was off by a mean 122 K (23% of the absolute temperature; +89 K with its sign) in 11 lowest reported temperatures of growth, most of all on the nitrides, against 79 K for guessing their median. In 11 temperatures of decomposition, many only bounds and none on Cu or Ni, it was off by 264 K (51%; +264 K), or 135 K (26%; +84 K) with graphite, against 66 K. Those figures count as 650 °C the 2 that didn't grow below that, and the 7 that didn't decompose (1 with graphite)."], "members": [{"member": "Ti(C6H6)2", "note": "No temperature can be given in RPBE. With shared crowding, 648 K. The precursor's carbon has no sink in the model's main runs, so any that stays shuts the face, and limits the growth by assumption. A lack of deposition by the precursor alone, or a window's upper end, is therefore no sign that it's stable. In the other limit, if its carbon can also become graphite with no barrier, which may be too easy, the precursor alone first goes on depositing at 325 °C in rev-vdW-DF2. Only bare C atoms and chains become graphite, so any other fragments can jam the face, and delay that by over 100 K. Near or below the simulated amounts of C*, DFT's layers rebuild the face or react, so their saturation is unsure, and a real face may go on reacting.", "rev-vdW-DF2": 598.0, "r²SCAN+rVV10": 648.0, "optB88-vdW": 598.0}, {"member": "Ti(CH3)Cl3", "note": "With shared crowding, 498 K. Any metal from the precursor by itself grows at this compound face's rates, though it would soon cover the face, so such growth may be false. The precursor's carbon has no sink in the model's main runs, so any that stays shuts the face, and limits the growth by assumption. A lack of deposition by the precursor alone, or a window's upper end, is therefore no sign that it's stable. In the other limit, if its carbon can also become graphite with no barrier, which may be too easy, the precursor alone first goes on depositing at 175 °C in rev-vdW-DF2. Only bare C atoms and chains become graphite, so any other fragments can jam the face, and delay that by over 100 K. TiCl3 leaves as fast as its vapour pressure in the model allows at 200 °C in r²SCAN+rVV10. That rate is an upper bound, and the pressure can be several powers of ten off, so any etching, onset or end of growth there is unsure. Near or below the simulated amounts of C*, DFT's layers rebuild the face or react, so their saturation is unsure, and a real face may go on reacting.", "rev-vdW-DF2": 448.0, "optB88-vdW": 448.0}, {"member": "Ti(CH3CH(CH3)O)4", "note": "No temperature can be given in rev-vdW-DF2, r²SCAN+rVV10, optB88-vdW and RPBE. The precursor's carbon has no sink in the model's main runs, so any that stays shuts the face, and limits the growth by assumption. A lack of deposition by the precursor alone, or a window's upper end, is therefore no sign that it's stable. In the other limit, if its carbon can also become graphite with no barrier, which may be too easy, the precursor alone still stops up to 650 °C in rev-vdW-DF2. Other residues, or fragments that don't reach bare C, can still shut the face, so that is no sign of stability either. Near or below the simulated amounts of C* and O*, DFT's layers rebuild the face or react, so their saturation is unsure, and a real face may go on reacting."}, {"member": "Ti(N(CH3)2)2Cl2", "note": "No temperature can be given in RPBE. With shared crowding, 623 K. Any metal from the precursor by itself grows at this compound face's rates, though it would soon cover the face, so such growth may be false. The precursor's carbon has no sink in the model's main runs, so any that stays shuts the face, and limits the growth by assumption. A lack of deposition by the precursor alone, or a window's upper end, is therefore no sign that it's stable. In the other limit, if its carbon can also become graphite with no barrier, which may be too easy, the precursor alone first goes on depositing at 400 °C in rev-vdW-DF2. Only bare C atoms and chains become graphite, so any other fragments can jam the face, and delay that by over 100 K. Near or below the simulated amounts of C*, DFT's layers rebuild the face or react, so their saturation is unsure, and a real face may go on reacting.", "rev-vdW-DF2": 673.0, "r²SCAN+rVV10": 798.0, "optB88-vdW": 648.0}, {"member": "Ti(N(CH3)2)3Cp", "note": "No temperature can be given in rev-vdW-DF2, r²SCAN+rVV10, optB88-vdW and RPBE. The precursor's carbon has no sink in the model's main runs, so any that stays shuts the face, and limits the growth by assumption. A lack of deposition by the precursor alone, or a window's upper end, is therefore no sign that it's stable. In the other limit, if its carbon can also become graphite with no barrier, which may be too easy, the precursor alone still stops up to 650 °C in rev-vdW-DF2. Other residues, or fragments that don't reach bare C, can still shut the face, so that is no sign of stability either. Near or below the simulated amounts of C*, DFT's layers rebuild the face or react, so their saturation is unsure, and a real face may go on reacting."}, {"member": "Ti(N(CH3)2)4", "note": "No temperature can be given in rev-vdW-DF2, r²SCAN+rVV10, optB88-vdW and RPBE. The precursor's carbon has no sink in the model's main runs, so any that stays shuts the face, and limits the growth by assumption. A lack of deposition by the precursor alone, or a window's upper end, is therefore no sign that it's stable. In the other limit, if its carbon can also become graphite with no barrier, which may be too easy, the precursor alone still stops up to 650 °C in rev-vdW-DF2. Other residues, or fragments that don't reach bare C, can still shut the face, so that is no sign of stability either. Near or below the simulated amounts of C*, DFT's layers rebuild the face or react, so their saturation is unsure, and a real face may go on reacting."}, {"member": "TiCpCl3", "note": "No temperature can be given in RPBE. With shared crowding, 723 K. The precursor's carbon has no sink in the model's main runs, so any that stays shuts the face, and limits the growth by assumption. A lack of deposition by the precursor alone, or a window's upper end, is therefore no sign that it's stable. In the other limit, if its carbon can also become graphite with no barrier, which may be too easy, the precursor alone first goes on depositing at 425 °C in rev-vdW-DF2. Only bare C atoms and chains become graphite, so any other fragments can jam the face, and delay that by over 100 K. Near or below the simulated amounts of C*, DFT's layers rebuild the face or react, so their saturation is unsure, and a real face may go on reacting.", "rev-vdW-DF2": 698.0, "r²SCAN+rVV10": 773.0, "optB88-vdW": 698.0}]}, {"quantity": "the width of the film's window of self-limited growth up to 400 °C, in K (25 for each temperature in it)", "methods_and_checks": ["Our own mean-field simulations of thermal ALD on one face of the film, every 25 °C from 50 to 650 °C, with rate constants from plane-wave DFT: rev-vdW-DF2's structures and vibrations, and each functional's single points. Doses are 10 Pa of the precursor for 2 s and 100 Pa of each co-reactant for 10 s. optB88-vdW is close kin to rev-vdW-DF2, and RPBE has no dispersion, which can give a molecule a false barrier to landing. The model has only the film's own surface and buries free carbon only where a quantity says so, so it can miss the decomposition that ends a real window. It assumes that by-products never return, so that an uphill cycle can run, that a dose of Si or B limits itself, and that just one layer of a compound film can react in a cycle, and mixes freely. It also assumes that H and a co-reactant's own species don't crowd the precursor's, though in DFT's layers they do. Many windows rest on that, so a note gives rev-vdW-DF2's value with shared crowding where it differs. Each cycle has its own list of steps, whose choice can change a carbon-bearing precursor's growth hundreds of times, and decide whether there is any. A full layer can jam, since a step's products need their whole size in it, which can give a false lack of growth. Growth can be very sensitive to those sizes: making one residue 7% smaller cut one cycle's a hundredfold, and giving fragments that differ only in H their own sizes, in place of one, moved some onsets by over 200 K, in several functionals alike. Growth counts as the film's where it's near its composition, the precursor doesn't go on depositing with its residues, and no one foreign solid stays favoured, with over one atom a nm² of its foreign elements on the face, through all the doses (in unlimited growth, the precursor's) of the last cycle, or of most of the last ones where they swing. One usually is after some dose, so a real film may be impure. Growth doesn't count as self-limited where a longer dose of the precursor, or of a co-reactant with Al or Zn, was found to raise the deposit steeply, to several layers. All four functionals put every checked deposition from a halide, a carbonyl or RuO4 too far uphill, by about half of its enthalpy's mean size, so a lack of growth, or etching, may be false even where they agree. This model missed our pass mark against published processes (70% of each outcome right, and temperatures within 50 K, better than guessing their median and 75% in order). So did an earlier version, whose cases guided its changes. It ran at its own doses, on flat faces, and is fitted to no case, but wasn't built blind to any. Growth counted, self-limited or not, at any temperature that the paper tried, unless one foreign solid stayed favoured. The figures are rev-vdW-DF2's. Its new cases are too few for a pass. Of 6 processes that grew the metal, it grew it in 3, but all of those are just old cases with one more dose. In 6 that grew an oxide or a nitride, it grew no metal, but nothing else either. For 7 precursors, its temperatures of decomposition were a mean 219 K from the published ones (42% of the absolute temperature; +162 K with its sign), or 120 K (23%; +40 K) if their carbon can become graphite, against 85 K for guessing their median. Many of the published ones are only upper bounds, and one is disputed. On the old cases, which are no test of the changes, it grew the metal in 19 of the 24 that did (RPBE in 4, and rev-vdW-DF2 in 2 if every adsorbate crowds every other), and wrongly in 3 of the 11 that didn't. It was off by 78 K (16%; +58 K) in 18 lowest reported temperatures of growth, against 47 K for guessing, and by 267 K (50%; +255 K) in 8 of decomposition, or 126 K (24%; +37 K) with graphite, against 86 K. Temperatures outside 50 to 650 °C count as those ends, and without graphite 9 of the 15 precursors didn't decompose below 650 °C. Most of the processes that grew the metal burn the ligands of Ru, Rh or Ir, and none confirms the model's growth from a chloride, or of a silicide or an aluminide. The model also missed our pass mark on published processes for Co, Cu, Ni, Pt, W and four nitrides, with no silicide or aluminide among them. They were listed beforehand, but the model was then changed after runs on closely related cycles, and a few weren't calculated. In rev-vdW-DF2 it grew the metal in 13 of 15 that did (7 if every adsorbate crowds every other, and 4 in RPBE), though two of those were only a Cu precursor's own decomposition. The count stayed at 13 until more of nitrogen's steps were added, which made it 14, but that came after these results had been seen, so the gain is no test. It grew the metal in just 2 of 12 more that had been set aside as poorer tests. It grew a conducting nitride in 2 of 10 that did, and only from 450 °C. Of 28 that gave an oxide, another nitride or nothing, it wrongly grew the conductor in 11 (4 with that crowding), and nothing in 14. With O₂ or O₃ as the only co-reactant, all 12 processes of Co, Cu, Ni and W really gave oxides, but it gave the metal in 7. It was off by a mean 122 K (23% of the absolute temperature; +89 K with its sign) in 11 lowest reported temperatures of growth, most of all on the nitrides, against 79 K for guessing their median. In 11 temperatures of decomposition, many only bounds and none on Cu or Ni, it was off by 264 K (51%; +264 K), or 135 K (26%; +84 K) with graphite, against 66 K. Those figures count as 650 °C the 2 that didn't grow below that, and the 7 that didn't decompose (1 with graphite)."], "members": [{"member": "Ti(C6H6)2", "note": "The precursor's carbon has no sink in the model's main runs, so any that stays shuts the face, and limits the growth by assumption. A lack of deposition by the precursor alone, or a window's upper end, is therefore no sign that it's stable. In the other limit, if its carbon can also become graphite with no barrier, which may be too easy, the precursor alone first goes on depositing at 325 °C in rev-vdW-DF2. Only bare C atoms and chains become graphite, so any other fragments can jam the face, and delay that by over 100 K. In rev-vdW-DF2 at 350 to 400 °C a dose converts or removes nearly all of the main solid in the one layer within reach, so with a deeper reach it might go on. Near or below the simulated amounts of C* and I*, DFT's layers rebuild the face or react, so their saturation is unsure, and a real face may go on reacting.", "rev-vdW-DF2": 0.0, "r²SCAN+rVV10": 0.0, "optB88-vdW": 0.0, "RPBE": 0.0}, {"member": "Ti(CH3)Cl3", "note": "Any metal from the precursor by itself grows at this compound face's rates, though it would soon cover the face, so such growth may be false. The precursor's carbon has no sink in the model's main runs, so any that stays shuts the face, and limits the growth by assumption. A lack of deposition by the precursor alone, or a window's upper end, is therefore no sign that it's stable. In the other limit, if its carbon can also become graphite with no barrier, which may be too easy, the precursor alone first goes on depositing at 175 °C in rev-vdW-DF2. Only bare C atoms and chains become graphite, so any other fragments can jam the face, and delay that by over 100 K. TiCl3 leaves as fast as its vapour pressure in the model allows at 175 °C in rev-vdW-DF2; 200 °C in r²SCAN+rVV10; 225 °C in optB88-vdW. That rate is an upper bound, and the pressure can be several powers of ten off, so any etching, onset or end of growth there is unsure. At 75 °C in rev-vdW-DF2 the cycles don't settle, but swing, and their mean is given. Such swings need the model's uniform layer, and may not be real. In rev-vdW-DF2 at 350 to 400 °C a dose converts or removes nearly all of the main solid in the one layer within reach, so with a deeper reach it might go on. Near or below the simulated amounts of C* and I*, DFT's layers rebuild the face or react, so their saturation is unsure, and a real face may go on reacting.", "rev-vdW-DF2": 0.0, "r²SCAN+rVV10": 0.0, "optB88-vdW": 0.0, "RPBE": 0.0}, {"member": "Ti(CH3CH(CH3)O)4", "note": "The precursor's carbon has no sink in the model's main runs, so any that stays shuts the face, and limits the growth by assumption. A lack of deposition by the precursor alone, or a window's upper end, is therefore no sign that it's stable. In the other limit, if its carbon can also become graphite with no barrier, which may be too easy, the precursor alone still stops up to 650 °C in rev-vdW-DF2. Other residues, or fragments that don't reach bare C, can still shut the face, so that is no sign of stability either. In rev-vdW-DF2 at 350 to 400 °C a dose converts or removes nearly all of the main solid in the one layer within reach, so with a deeper reach it might go on. Near or below the simulated amounts of C*, I* and O*, DFT's layers rebuild the face or react, so their saturation is unsure, and a real face may go on reacting.", "rev-vdW-DF2": 0.0, "r²SCAN+rVV10": 0.0, "optB88-vdW": 0.0, "RPBE": 0.0}, {"member": "Ti(N(CH3)2)2Cl2", "note": "Any metal from the precursor by itself grows at this compound face's rates, though it would soon cover the face, so such growth may be false. The precursor's carbon has no sink in the model's main runs, so any that stays shuts the face, and limits the growth by assumption. A lack of deposition by the precursor alone, or a window's upper end, is therefore no sign that it's stable. In the other limit, if its carbon can also become graphite with no barrier, which may be too easy, the precursor alone first goes on depositing at 400 °C in rev-vdW-DF2. Only bare C atoms and chains become graphite, so any other fragments can jam the face, and delay that by over 100 K. In rev-vdW-DF2 at 350 to 400 °C a dose converts or removes nearly all of the main solid in the one layer within reach, so with a deeper reach it might go on. Near or below the simulated amounts of C* and I*, DFT's layers rebuild the face or react, so their saturation is unsure, and a real face may go on reacting.", "rev-vdW-DF2": 0.0, "r²SCAN+rVV10": 0.0, "optB88-vdW": 0.0, "RPBE": 0.0}, {"member": "Ti(N(CH3)2)3Cp", "note": "The precursor's carbon has no sink in the model's main runs, so any that stays shuts the face, and limits the growth by assumption. A lack of deposition by the precursor alone, or a window's upper end, is therefore no sign that it's stable. In the other limit, if its carbon can also become graphite with no barrier, which may be too easy, the precursor alone still stops up to 650 °C in rev-vdW-DF2. Other residues, or fragments that don't reach bare C, can still shut the face, so that is no sign of stability either. In rev-vdW-DF2 at 350 to 400 °C a dose converts or removes nearly all of the main solid in the one layer within reach, so with a deeper reach it might go on. Near or below the simulated amounts of C* and I*, DFT's layers rebuild the face or react, so their saturation is unsure, and a real face may go on reacting.", "rev-vdW-DF2": 0.0, "r²SCAN+rVV10": 0.0, "optB88-vdW": 0.0, "RPBE": 0.0}, {"member": "Ti(N(CH3)2)4", "note": "The precursor's carbon has no sink in the model's main runs, so any that stays shuts the face, and limits the growth by assumption. A lack of deposition by the precursor alone, or a window's upper end, is therefore no sign that it's stable. In the other limit, if its carbon can also become graphite with no barrier, which may be too easy, the precursor alone still stops up to 650 °C in rev-vdW-DF2. Other residues, or fragments that don't reach bare C, can still shut the face, so that is no sign of stability either. In rev-vdW-DF2 at 350 to 400 °C a dose converts or removes nearly all of the main solid in the one layer within reach, so with a deeper reach it might go on. Near or below the simulated amounts of C* and I*, DFT's layers rebuild the face or react, so their saturation is unsure, and a real face may go on reacting.", "rev-vdW-DF2": 0.0, "r²SCAN+rVV10": 0.0, "optB88-vdW": 0.0, "RPBE": 0.0}, {"member": "TiBr4", "note": "TiBr3 leaves as fast as its vapour pressure in the model allows at 200 to 275 °C in r²SCAN+rVV10; 200 to 250 °C in optB88-vdW. That rate is an upper bound, and the pressure can be several powers of ten off, so any etching, onset or end of growth there is unsure. In rev-vdW-DF2 at 300 to 400 °C a dose converts or removes nearly all of the main solid in the one layer within reach, so with a deeper reach it might go on. Near or below the simulated amounts of I*, DFT's layers rebuild the face or react, so their saturation is unsure, and a real face may go on reacting.", "rev-vdW-DF2": 0.0, "r²SCAN+rVV10": 0.0, "optB88-vdW": 0.0, "RPBE": 0.0}, {"member": "TiCl4", "note": "TiCl3 leaves as fast as its vapour pressure in the model allows at 175 to 200 °C in rev-vdW-DF2; 200 to 275 °C in r²SCAN+rVV10; 225 to 300 °C in optB88-vdW. That rate is an upper bound, and the pressure can be several powers of ten off, so any etching, onset or end of growth there is unsure. In rev-vdW-DF2 at 300 to 400 °C a dose converts or removes nearly all of the main solid in the one layer within reach, so with a deeper reach it might go on. Near or below the simulated amounts of Cl* and I*, DFT's layers rebuild the face or react, so their saturation is unsure, and a real face may go on reacting.", "rev-vdW-DF2": 0.0, "r²SCAN+rVV10": 0.0, "optB88-vdW": 0.0, "RPBE": 0.0}, {"member": "TiCpCl3", "note": "The precursor's carbon has no sink in the model's main runs, so any that stays shuts the face, and limits the growth by assumption. A lack of deposition by the precursor alone, or a window's upper end, is therefore no sign that it's stable. In the other limit, if its carbon can also become graphite with no barrier, which may be too easy, the precursor alone first goes on depositing at 425 °C in rev-vdW-DF2. Only bare C atoms and chains become graphite, so any other fragments can jam the face, and delay that by over 100 K. In rev-vdW-DF2 at 350 to 400 °C a dose converts or removes nearly all of the main solid in the one layer within reach, so with a deeper reach it might go on. Near or below the simulated amounts of C* and I*, DFT's layers rebuild the face or react, so their saturation is unsure, and a real face may go on reacting.", "rev-vdW-DF2": 0.0, "r²SCAN+rVV10": 0.0, "optB88-vdW": 0.0, "RPBE": 0.0}, {"member": "TiF4", "note": "AlF or AlF2I or AlF3 or AlFI2 or TiF3 leaves as fast as its vapour pressure in the model allows at 125 and 275 to 450 °C in rev-vdW-DF2; 175 to 200 and 350 to 625 °C in r²SCAN+rVV10; 175 to 225 and 275 to 475 °C in optB88-vdW; 75 °C in RPBE. That rate is an upper bound, and the pressure can be several powers of ten off, so any etching, onset or end of growth there is unsure. In rev-vdW-DF2 at 200 and 350 to 400 °C a dose converts or removes nearly all of the main solid in the one layer within reach, so with a deeper reach it might go on. Near or below the simulated amounts of I*, DFT's layers rebuild the face or react, so their saturation is unsure, and a real face may go on reacting.", "rev-vdW-DF2": 0.0, "r²SCAN+rVV10": 0.0, "optB88-vdW": 0.0, "RPBE": 0.0}, {"member": "TiI4", "note": "TiI3 (which is assumed to be as volatile as TiBr3) leaves as fast as its vapour pressure in the model allows at 200 to 225 °C in r²SCAN+rVV10; 200 to 225 °C in optB88-vdW. That rate is an upper bound, and the pressure can be several powers of ten off, so any etching, onset or end of growth there is unsure. In rev-vdW-DF2 at 275 to 400 °C a dose converts or removes nearly all of the main solid in the one layer within reach, so with a deeper reach it might go on. Near or below the simulated amounts of I*, DFT's layers rebuild the face or react, so their saturation is unsure, and a real face may go on reacting.", "rev-vdW-DF2": 0.0, "r²SCAN+rVV10": 0.0, "optB88-vdW": 0.0, "RPBE": 0.0}], "agreement": {"margin": 25.0, "all methods but RPBE": {"on_each_member's_sign": {"agree": 0, "disagree": 0, "too_close_to_tell": 11}, "on_each_pair's_order": {"agree": 0, "disagree": 0, "too_close_to_tell": 55}}, "all methods": {"on_each_member's_sign": {"agree": 0, "disagree": 0, "too_close_to_tell": 11}, "on_each_pair's_order": {"agree": 0, "disagree": 0, "too_close_to_tell": 55}}, "r²SCAN+rVV10 against rev-vdW-DF2": {"on_each_member's_sign": {"agree": 0, "disagree": 0, "too_close_to_tell": 11}, "on_each_pair's_order": {"agree": 0, "disagree": 0, "too_close_to_tell": 55}, "mean_difference": 0.0, "mean_absolute_difference_as_percent_of_the_mean_size": null, "mean_absolute_difference_in_changes_between_members_as_percent_of_their_mean_size": null}, "optB88-vdW against rev-vdW-DF2": {"on_each_member's_sign": {"agree": 0, "disagree": 0, "too_close_to_tell": 11}, "on_each_pair's_order": {"agree": 0, "disagree": 0, "too_close_to_tell": 55}, "mean_difference": 0.0, "mean_absolute_difference_as_percent_of_the_mean_size": null, "mean_absolute_difference_in_changes_between_members_as_percent_of_their_mean_size": null}, "RPBE against rev-vdW-DF2": {"on_each_member's_sign": {"agree": 0, "disagree": 0, "too_close_to_tell": 11}, "on_each_pair's_order": {"agree": 0, "disagree": 0, "too_close_to_tell": 55}, "mean_difference": 0.0, "mean_absolute_difference_as_percent_of_the_mean_size": null, "mean_absolute_difference_in_changes_between_members_as_percent_of_their_mean_size": null}}}]}